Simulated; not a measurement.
{"material": "I-42d CuInS₂(110) on P4₁2₁2 MgAs₄(100)", "family": "junctions of semiconductors and insulators", "design": {"substrate": "MgAs4", "film": "CuInS2", "fit": 1}, "method": "One abrupt interface between two stoichiometric slabs in vacuum, at 0 K, with the film strained to the substrate. Indices are on the axes of each space group's standard setting. Each crystal was relaxed beforehand in r²SCAN+rVV10 in VASP. The learned potential PET-MAD ranked its faces and endings, and with D3 chose the arrangement, and but for magnetic metals and some other magnets set the film's thinning and inner displacements and each slab's far face, which DFT holds as they are. r²SCAN+rVV10 in our DFT code (PAW, 480 eV, dipole correction) relaxed up to 6 Å on each side of the interface, and the same atoms of each slab alone, for up to three pairs of endings. The values are those of the pair with the highest work of separation less the cost of its two cuts, which is the potential's less what the bare slabs gain in DFT. Band edges are those of the unstrained bulk crystals in HSE06, plus any spin–orbit shift from r²SCAN in VASP, lined up by the atoms' potentials in each slab's middle, and followed to the interface along any field there.", "check_against_measurements": {"summary": "The valence offsets were compared with published measurements on 103 pairs, whatever face was measured, and the conduction offsets on 40, many of them derived from measured gaps. They were 0.91 and 0.93 eV off (root mean square). Half of the valence offsets were within 0.38 eV, but 19 missed by over 1 eV, and the worst by 3.9 eV. Sorted afterwards, those with a face that is said to be made neutral by a partly filled plane, or with a warning of a field, did no better than predicting no change, and those with a gap of over 6 eV were about 1.2 eV off. The work and the dipole are unchecked. About a fifth of the library was added after this comparison: most of its magnets, ordered alloys and semimetals, every crystal of over 24 atoms, and those with Pr, Nd or a noble gas.", "properties": {"valence offset": {"bar": "missed, with a mean error in a change of 0.92 eV, against a bar of 0.35 and 1.76 for predicting no change", "least_change_taken_as_resolved": "0.95 eV"}, "conduction offset": {"bar": "missed, with a mean error in a change of 0.70 eV, against a bar of 0.35 and 1.42 for predicting no change", "least_change_taken_as_resolved": "0.95 eV"}}}, "known_limit": "Our DFT code often warns that a k-mesh, which is shifted off Γ, lacks the crystal's symmetry. For 107 bulk crystals with that warning, the HSE06 gaps were within 0.1 eV of VASP's. Its effect on the slabs is untested.", "warnings": ["Nothing tests how far the two crystals would react in time, or whether this interface could be grown. Other faces, endings or oxygen contents can give very different values."], "caution": "Some of these results are doubtful; see the notes after them.", "substrate": {"formula": "MgAs4", "space_group": "P4_12_12", "lattice_lengths_A": [5.401, 5.401, 15.846], "face": "(100)", "cells_in_the_ending": 1, "outer_planes_before_relaxing": "Mg, As at 0.9 Å, As₂ at 1.5 Å, As at 2.0 Å (the cut goes through a plane of As₃, and leaves it partly filled, with As)", "on_the_relaxed_bare_face": "each element's outermost atom lies at a depth of 0.0 Å for As and 0.2 Å for Mg", "hse06_gap_eV": 1.4, "r2scan_rvv10_gap_without_spin_orbit_coupling_eV": 1.08, "spin_orbit_coupling_included": true, "bare_ionisation_energy_eV": 4.85, "bare_electron_affinity_eV": 3.45}, "film": {"formula": "CuInS2", "space_group": "I-42d", "lattice_lengths_A": [5.497, 5.497, 11.102], "face": "(110)", "cells_in_the_ending": 1, "outer_planes_before_relaxing": "CuInS₂, CuInS₂ at 2.1 Å", "on_the_relaxed_bare_face": "each element's outermost atom lies at a depth of 0.0 Å for S, 0.7 Å for In and 0.8 Å for Cu", "note": "The lattice lengths are the unstrained crystal's, and the bare levels the strained film's.", "hse06_gap_eV": 1.19, "r2scan_rvv10_gap_without_spin_orbit_coupling_eV": 0.36, "spin_orbit_coupling_included": true, "bare_ionisation_energy_eV": 5.81, "bare_electron_affinity_eV": 4.62}, "fit": "4 cells of CuInS₂(110) on 2 of MgAs₄(100), with [001] along [010], in 171.1 Å² and 372 atoms; the film is strained by +1.9% and −2.7% in the plane and +1.0% along its normal", "values": {"valence_offset_eV": -0.45, "conduction_offset_eV": -0.66, "work_of_separation_J_per_m2": 0.72, "shortest_distance_across_A": 2.36, "interface_dipole_eV": 0.51, "alignment": "staggered (type II), with the lower conduction edge in CuInS₂ and the higher valence edge in MgAs₄"}, "standard_errors": {}, "definitions": {"valence_offset_eV": "The film's valence edge less the substrate's.", "conduction_offset_eV": "The film's conduction edge less the substrate's.", "work_of_separation_J_per_m2": "The energy to part the interface into two relaxed slabs, with the film still strained.", "shortest_distance_across_A": "The shortest distance between an atom of the substrate and one of the film.", "interface_dipole_eV": "How far joining raises the film's levels against the substrate's, from where a common vacuum level puts them."}, "search": ["the learned potential PET-MAD, with D3's dispersion, relaxed 64 placings of 2 pairs of endings, and has a work of separation of 0.73 J/m² for this one", "MgAs₄ ends, before relaxing and in one cell of its face, in Mg, As at 0.9 Å, As₂ at 1.5 Å, As at 2.0 Å (the cut goes through a plane of As₃, and leaves it partly filled, with As)", "CuInS₂ ends, before relaxing and in one cell of its face, in CuInS₂, CuInS₂ at 2.1 Å"], "other_endings": ["in the same DFT with MgAs₄ ending in Mg, As at 1.1 Å, As at 1.5 Å, As at 2.0 Å (the cut goes through a plane of As₂, and leaves it partly filled, with As), which ranks 0.11 J/m² behind: valence offset −0.19 eV, conduction offset −0.41 eV, dipole +0.49 eV and work of separation 0.57 J/m², with a bare ionisation energy of 5.13 eV for MgAs₄ and Cu–As nearest across (its joined cell's furthest atom, of Mg, moved 0.89 Å; less sure, for a field in a slab and states deep in a bare slab's gap)"], "bonding": "shortest distance across 2.36 Å (S–Mg, the film's atom first); contacts within 1.17 times their covalent radii and 0.7 Å of both atoms' shortest: S–Mg 1.8 per nm² at 2.36–2.77 Å, S–As 1.2 per nm² at 2.36–2.45 Å, Cu–As 1.2 per nm² at 2.36–2.38 Å, In–As 1.8 per nm² at 2.57–2.88 Å", "structure": {"cell_A": [[10.801, 0.0, 0.0], [0.0, 15.846, 0.0], [0.0, 0.0, 61.44]], "symbols": "Mg As As As As Mg As As As As As As As As Mg Mg As As As As As As As As Mg Mg As As As As As As As As Mg Mg As As As As As As As As Mg Mg As As As As As As As As Mg Mg As As As As As As As As Mg Mg As As As As As As As As Mg Mg As As As As As As As As Mg As As As As Mg Mg As As As As Mg As As As As As As As As Mg Mg As As As As As As As As Mg Mg As As As As As As As As Mg Mg As As As As As As As As Mg Mg As As As As As As As As Mg Mg As As As As As As As As Mg Mg As As As As As As As As Mg Mg As As As As As As As As Mg As As As As Mg S Cu In S S Cu In S S Cu In S S Cu In S S Cu In S S Cu In S S Cu In S S Cu In S S Cu In S S Cu In S S Cu In S S Cu In S S Cu In S S Cu In S S Cu In S S Cu In S S Cu In S S Cu In S S Cu In S S Cu In S S Cu In S S Cu In S S Cu In S S Cu In S S Cu In S S Cu In S S Cu In S S Cu In S S Cu In S S Cu In S S Cu In S S Cu In S S Cu In S S Cu In S S Cu In S S Cu In S S Cu In S S Cu In S S Cu In S S Cu In S S Cu In S S Cu In S S Cu In S S Cu In S S Cu In S S Cu In S S Cu In S S Cu In S", "substrate_atoms": 180, "positions_from_the_learned_potential_A": [[1.71, 11.59, 7.08], [3.16, 13.8, 6.88], [0.35, 0.22, 8.12], [2.86, 9.39, 7.6], [4.82, 12.49, 8.08], [1.17, 8.07, 9.14], [2.42, 14.98, 8.88], [5.26, 2.16, 9.25], [3.48, 10.89, 9.42], [4.89, 5.96, 9.56], [0.49, 13.81, 9.86], [1.85, 3.29, 10.11], [0.07, 10.02, 10.5], [3.17, 7.16, 10.77], [4.32, 0.04, 10.85], [1.68, 11.9, 11.49], [0.38, 4.74, 11.47], [2.81, 1.98, 11.91], [4.46, 8.67, 12.22], [3.26, 13.89, 12.36], [2.16, 5.94, 12.6], [0.95, 0.75, 12.84], [2.58, 9.9, 13.02], [5.04, 12.63, 13.43], [3.77, 3.96, 13.55], [1.07, 7.92, 14.11], [2.34, 15.1, 14.23], [5.28, 1.98, 14.64], [3.65, 11.14, 14.82], [4.86, 5.94, 15.06], [0.54, 13.87, 15.3], [1.75, 3.22, 15.54], [0.12, 9.9, 15.72], [3.06, 7.18, 16.13], [4.33, 0.0, 16.25], [1.63, 11.88, 16.81], [0.36, 4.71, 16.93], [2.82, 1.98, 17.34], [4.45, 8.67, 17.52], [3.24, 13.86, 17.76], [2.16, 5.94, 18.0], [0.95, 0.75, 18.24], [2.58, 9.9, 18.42], [5.04, 12.63, 18.83], [3.77, 3.96, 18.95], [1.07, 7.92, 19.51], [2.34, 15.1, 19.64], [5.28, 1.98, 20.04], [3.65, 11.14, 20.22], [4.86, 5.94, 20.46], [0.54, 13.87, 20.7], [1.75, 3.22, 20.94], [0.12, 9.9, 21.12], [3.06, 7.18, 21.53], [4.33, 0.0, 21.65], [1.63, 11.88, 22.22], [0.36, 4.71, 22.34], [2.82, 1.98, 22.74], [4.45, 8.67, 22.92], [3.24, 13.86, 23.16], [2.16, 5.94, 23.4], [0.95, 0.75, 23.64], [2.58, 9.9, 23.82], [5.04, 12.63, 24.23], [3.77, 3.96, 24.35], [1.07, 7.92, 24.92], [2.34, 15.1, 25.04], [5.28, 1.98, 25.44], [3.65, 11.14, 25.62], [4.8, 5.97, 25.94], [0.57, 13.85, 26.08], [1.73, 3.29, 26.27], [0.06, 9.83, 26.55], [2.95, 7.12, 27.08], [4.36, 0.01, 26.97], [1.59, 11.79, 27.56], [0.36, 4.71, 27.78], [2.85, 2.03, 27.99], [4.38, 8.55, 28.48], [3.2, 13.77, 28.29], [2.04, 5.95, 29.0], [0.87, 0.91, 28.77], [2.62, 10.03, 29.49], [5.04, 12.61, 29.43], [3.65, 3.89, 29.82], [2.23, 15.18, 29.98], [5.72, 2.44, 30.68], [4.37, 10.87, 30.99], [0.49, 14.06, 31.21], [4.27, 0.46, 31.3], [7.11, 11.59, 7.08], [8.56, 13.8, 6.88], [5.76, 0.22, 8.12], [8.26, 9.39, 7.6], [10.22, 12.49, 8.08], [6.57, 8.07, 9.14], [7.82, 14.98, 8.88], [10.66, 2.16, 9.25], [8.88, 10.89, 9.42], [10.29, 5.96, 9.56], [5.89, 13.81, 9.86], [7.25, 3.29, 10.11], [5.47, 10.02, 10.5], [8.57, 7.16, 10.77], [9.73, 0.04, 10.85], [7.08, 11.9, 11.49], [5.78, 4.74, 11.47], [8.21, 1.98, 11.91], [9.87, 8.67, 12.22], [8.67, 13.89, 12.36], [7.56, 5.94, 12.6], [6.35, 0.75, 12.84], [7.98, 9.9, 13.02], [10.44, 12.63, 13.43], [9.17, 3.96, 13.55], [6.47, 7.92, 14.11], [7.74, 15.1, 14.23], [10.68, 1.98, 14.64], [9.05, 11.14, 14.82], [10.26, 5.94, 15.06], [5.94, 13.87, 15.3], [7.15, 3.22, 15.54], [5.52, 9.9, 15.72], [8.46, 7.18, 16.13], [9.73, 0.0, 16.25], [7.03, 11.88, 16.81], [5.76, 4.71, 16.93], [8.22, 1.98, 17.34], [9.86, 8.67, 17.52], [8.64, 13.86, 17.76], [7.56, 5.94, 18.0], [6.35, 0.75, 18.24], [7.98, 9.9, 18.42], [10.44, 12.63, 18.83], [9.17, 3.96, 18.95], [6.47, 7.92, 19.51], [7.74, 15.1, 19.64], [10.68, 1.98, 20.04], [9.05, 11.14, 20.22], [10.26, 5.94, 20.46], [5.94, 13.87, 20.7], [7.15, 3.22, 20.94], [5.52, 9.9, 21.12], [8.46, 7.18, 21.53], [9.73, 0.0, 21.65], [7.03, 11.88, 22.22], [5.76, 4.71, 22.34], [8.22, 1.98, 22.74], [9.86, 8.67, 22.92], [8.64, 13.86, 23.16], [7.56, 5.94, 23.4], [6.35, 0.75, 23.64], [7.98, 9.9, 23.82], [10.44, 12.63, 24.23], [9.17, 3.96, 24.35], [6.47, 7.92, 24.92], [7.74, 15.1, 25.04], [10.68, 1.98, 25.44], [9.05, 11.14, 25.62], [10.21, 5.95, 25.93], [5.97, 13.84, 26.09], [7.12, 3.32, 26.22], [5.41, 9.81, 26.63], [8.37, 7.13, 27.03], [9.74, 15.82, 26.91], [7.04, 11.72, 27.58], [5.73, 4.69, 27.77], [8.27, 2.01, 27.87], [9.82, 8.59, 28.4], [8.62, 13.74, 28.26], [7.42, 5.98, 28.96], [6.3, 1.01, 28.79], [8.0, 9.87, 29.38], [10.49, 12.66, 29.44], [9.02, 3.92, 29.54], [7.67, 15.18, 29.9], [10.8, 2.24, 30.62], [9.7, 10.8, 30.8], [5.78, 14.21, 31.02], [9.57, 0.17, 31.46], [5.76, 9.69, 54.43], [10.15, 11.73, 53.77], [10.23, 7.92, 53.84], [0.41, 9.96, 54.56], [2.94, 7.93, 52.46], [1.45, 9.77, 52.56], [7.13, 9.71, 52.38], [2.98, 11.56, 52.25], [0.3, 9.68, 50.54], [4.39, 11.75, 50.43], [9.77, 11.78, 50.43], [5.73, 9.88, 50.31], [3.02, 11.87, 48.57], [1.67, 13.74, 48.46], [1.68, 9.78, 48.46], [3.01, 7.68, 48.36], [5.71, 9.67, 46.61], [9.77, 11.76, 46.5], [4.38, 11.76, 46.5], [0.32, 9.9, 46.39], [3.02, 7.91, 44.65], [1.67, 9.78, 44.54], [1.68, 13.74, 44.54], [3.01, 11.65, 44.43], [0.31, 9.67, 42.68], [4.37, 11.76, 42.58], [9.78, 11.76, 42.57], [5.72, 9.9, 42.47], [3.02, 11.87, 40.72], [1.67, 13.74, 40.61], [1.68, 9.78, 40.61], [3.01, 7.68, 40.5], [5.71, 9.67, 38.76], [9.77, 11.76, 38.65], [4.38, 11.76, 38.65], [0.32, 9.9, 38.54], [3.0, 7.92, 36.79], [1.59, 9.74, 36.59], [1.73, 13.75, 36.74], [2.96, 11.61, 36.6], [0.44, 9.58, 34.59], [4.23, 11.73, 34.68], [9.94, 11.63, 34.8], [5.66, 9.9, 34.64], [3.06, 11.66, 32.75], [1.89, 13.55, 33.04], [1.5, 9.58, 32.11], [3.05, 7.6, 32.48], [0.36, 5.73, 54.43], [4.75, 7.77, 53.77], [4.83, 3.96, 53.84], [5.81, 6.0, 54.56], [8.34, 3.96, 52.46], [6.85, 5.81, 52.56], [1.73, 5.75, 52.38], [8.38, 7.6, 52.25], [5.7, 5.72, 50.54], [9.79, 7.79, 50.43], [4.37, 7.82, 50.43], [0.33, 5.92, 50.31], [8.42, 7.91, 48.57], [7.07, 9.78, 48.46], [7.08, 5.82, 48.46], [8.41, 3.72, 48.36], [0.31, 5.71, 46.61], [4.37, 7.8, 46.5], [9.78, 7.8, 46.5], [5.72, 5.93, 46.39], [8.42, 3.95, 44.65], [7.07, 5.82, 44.54], [7.08, 9.78, 44.54], [8.41, 7.68, 44.43], [5.71, 5.71, 42.68], [9.77, 7.8, 42.58], [4.38, 7.8, 42.57], [0.32, 5.93, 42.47], [8.42, 7.91, 40.72], [7.07, 9.78, 40.61], [7.08, 5.82, 40.61], [8.41, 3.72, 40.5], [0.31, 5.71, 38.76], [4.37, 7.8, 38.65], [9.78, 7.8, 38.65], [5.72, 5.93, 38.54], [8.42, 4.0, 36.79], [7.05, 5.86, 36.64], [7.07, 9.75, 36.68], [8.46, 7.7, 36.53], [5.64, 5.79, 34.82], [9.65, 7.87, 34.53], [4.21, 7.86, 34.61], [0.29, 5.95, 34.59], [8.59, 7.96, 32.52], [7.41, 9.63, 33.31], [7.39, 6.01, 33.13], [8.37, 3.82, 32.6], [5.76, 1.77, 54.43], [10.15, 3.81, 53.77], [10.23, 0.0, 53.84], [0.41, 2.04, 54.56], [2.94, 0.0, 52.46], [1.45, 1.85, 52.56], [7.13, 1.79, 52.38], [2.98, 3.64, 52.25], [0.3, 1.76, 50.54], [4.39, 3.83, 50.43], [9.77, 3.85, 50.43], [5.73, 1.96, 50.31], [3.02, 3.95, 48.57], [1.67, 5.82, 48.46], [1.68, 1.86, 48.46], [3.01, 15.61, 48.36], [5.71, 1.74, 46.61], [9.77, 3.84, 46.5], [4.38, 3.84, 46.5], [0.32, 1.97, 46.39], [3.02, 15.84, 44.65], [1.67, 1.86, 44.54], [1.68, 5.82, 44.54], [3.01, 3.72, 44.43], [0.31, 1.74, 42.68], [4.37, 3.84, 42.58], [9.78, 3.84, 42.57], [5.72, 1.97, 42.47], [3.02, 3.95, 40.72], [1.67, 5.82, 40.61], [1.68, 1.86, 40.61], [3.01, 15.61, 40.5], [5.71, 1.74, 38.76], [9.77, 3.84, 38.65], [4.38, 3.84, 38.65], [0.32, 1.97, 38.54], [2.93, 0.06, 36.94], [1.68, 1.97, 36.7], [1.65, 5.85, 36.67], [3.04, 3.8, 36.53], [0.34, 1.82, 34.86], [4.24, 3.97, 34.53], [9.76, 3.85, 34.69], [5.65, 2.11, 34.69], [3.15, 3.96, 32.51], [2.04, 5.74, 33.21], [1.58, 2.09, 32.7], [2.84, 15.71, 33.15], [0.36, 13.65, 54.43], [4.75, 15.69, 53.77], [4.83, 11.88, 53.84], [5.81, 13.92, 54.56], [8.34, 11.89, 52.46], [6.85, 13.73, 52.56], [1.73, 13.67, 52.38], [8.38, 15.52, 52.25], [5.7, 13.64, 50.54], [9.79, 15.71, 50.43], [4.37, 15.74, 50.43], [0.33, 13.84, 50.31], [8.42, 15.84, 48.57], [7.07, 1.86, 48.46], [7.08, 13.74, 48.46], [8.41, 11.65, 48.36], [0.31, 13.63, 46.61], [4.37, 15.72, 46.5], [9.78, 15.73, 46.5], [5.72, 13.86, 46.39], [8.42, 11.87, 44.65], [7.07, 13.74, 44.54], [7.08, 1.86, 44.54], [8.41, 15.61, 44.43], [5.71, 13.63, 42.68], [9.77, 15.72, 42.58], [4.38, 15.73, 42.57], [0.32, 13.86, 42.47], [8.42, 15.84, 40.72], [7.07, 1.86, 40.61], [7.08, 13.74, 40.61], [8.41, 11.65, 40.5], [0.31, 13.63, 38.76], [4.37, 15.72, 38.65], [9.78, 15.73, 38.65], [5.72, 13.86, 38.54], [8.45, 11.82, 36.78], [7.14, 13.69, 36.73], [7.1, 1.91, 36.69], [8.39, 15.61, 36.65], [5.55, 13.59, 35.06], [9.89, 15.75, 34.87], [4.45, 15.82, 35.01], [0.32, 13.81, 34.71], [8.17, 0.11, 33.36], [6.9, 1.95, 32.7], [7.12, 13.74, 33.17], [8.39, 11.61, 32.79]], "relaxed_positions_A": [[1.71, 11.59, 7.08], [3.16, 13.8, 6.88], [0.35, 0.22, 8.12], [2.86, 9.39, 7.6], [4.82, 12.49, 8.08], [1.17, 8.07, 9.14], [2.42, 14.98, 8.88], [5.26, 2.16, 9.25], [3.48, 10.89, 9.42], [4.89, 5.96, 9.56], [0.49, 13.81, 9.86], [1.85, 3.29, 10.11], [0.07, 10.02, 10.5], [3.17, 7.16, 10.77], [4.32, 0.04, 10.85], [1.68, 11.9, 11.49], [0.38, 4.74, 11.47], [2.81, 1.98, 11.91], [4.46, 8.67, 12.22], [3.26, 13.89, 12.36], [2.16, 5.94, 12.6], [0.95, 0.75, 12.84], [2.58, 9.9, 13.02], [5.04, 12.63, 13.43], [3.77, 3.96, 13.55], [1.07, 7.92, 14.11], [2.34, 15.1, 14.23], [5.28, 1.98, 14.64], [3.65, 11.14, 14.82], [4.86, 5.94, 15.06], [0.54, 13.87, 15.3], [1.75, 3.22, 15.54], [0.12, 9.9, 15.72], [3.06, 7.18, 16.13], [4.33, 0.0, 16.25], [1.63, 11.88, 16.81], [0.36, 4.71, 16.93], [2.82, 1.98, 17.34], [4.45, 8.67, 17.52], [3.24, 13.86, 17.76], [2.16, 5.94, 18.0], [0.95, 0.75, 18.24], [2.58, 9.9, 18.42], [5.04, 12.63, 18.83], [3.77, 3.96, 18.95], [1.07, 7.92, 19.51], [2.34, 15.1, 19.64], [5.28, 1.98, 20.04], [3.65, 11.14, 20.22], [4.86, 5.94, 20.46], [0.54, 13.87, 20.7], [1.75, 3.22, 20.94], [0.12, 9.9, 21.12], [3.06, 7.18, 21.53], [4.33, 0.0, 21.65], [1.63, 11.88, 22.22], [0.36, 4.71, 22.34], [2.82, 1.98, 22.74], [4.45, 8.67, 22.92], [3.24, 13.86, 23.16], [2.16, 5.94, 23.4], [0.95, 0.75, 23.64], [2.58, 9.9, 23.82], [5.04, 12.63, 24.23], [3.77, 3.96, 24.35], [1.07, 7.92, 24.92], [2.34, 15.1, 25.04], [5.28, 1.98, 25.44], [3.65, 11.14, 25.62], [4.79, 5.99, 25.96], [0.56, 13.85, 26.09], [1.73, 3.3, 26.28], [0.05, 9.83, 26.58], [2.93, 7.14, 27.1], [4.34, 0.0, 26.96], [1.58, 11.77, 27.57], [0.37, 4.72, 27.79], [2.87, 2.04, 28.0], [4.34, 8.56, 28.52], [3.2, 13.75, 28.31], [2.05, 5.96, 29.03], [0.89, 0.93, 28.78], [2.6, 10.06, 29.57], [5.04, 12.61, 29.43], [3.69, 3.89, 29.85], [2.19, 15.13, 30.0], [5.71, 2.38, 30.74], [4.41, 10.86, 31.01], [0.44, 14.04, 31.26], [4.2, 0.44, 31.31], [7.11, 11.59, 7.08], [8.56, 13.8, 6.88], [5.76, 0.22, 8.12], [8.26, 9.39, 7.6], [10.22, 12.49, 8.08], [6.57, 8.07, 9.14], [7.82, 14.98, 8.88], [10.66, 2.16, 9.25], [8.88, 10.89, 9.42], [10.29, 5.96, 9.56], [5.89, 13.81, 9.86], [7.25, 3.29, 10.11], [5.47, 10.02, 10.5], [8.57, 7.16, 10.77], [9.73, 0.04, 10.85], [7.08, 11.9, 11.49], [5.78, 4.74, 11.47], [8.21, 1.98, 11.91], [9.87, 8.67, 12.22], [8.67, 13.89, 12.36], [7.56, 5.94, 12.6], [6.35, 0.75, 12.84], [7.98, 9.9, 13.02], [10.44, 12.63, 13.43], [9.17, 3.96, 13.55], [6.47, 7.92, 14.11], [7.74, 15.1, 14.23], [10.68, 1.98, 14.64], [9.05, 11.14, 14.82], [10.26, 5.94, 15.06], [5.94, 13.87, 15.3], [7.15, 3.22, 15.54], [5.52, 9.9, 15.72], [8.46, 7.18, 16.13], [9.73, 0.0, 16.25], [7.03, 11.88, 16.81], [5.76, 4.71, 16.93], [8.22, 1.98, 17.34], [9.86, 8.67, 17.52], [8.64, 13.86, 17.76], [7.56, 5.94, 18.0], [6.35, 0.75, 18.24], [7.98, 9.9, 18.42], [10.44, 12.63, 18.83], [9.17, 3.96, 18.95], [6.47, 7.92, 19.51], [7.74, 15.1, 19.64], [10.68, 1.98, 20.04], [9.05, 11.14, 20.22], [10.26, 5.94, 20.46], [5.94, 13.87, 20.7], [7.15, 3.22, 20.94], [5.52, 9.9, 21.12], [8.46, 7.18, 21.53], [9.73, 0.0, 21.65], [7.03, 11.88, 22.22], [5.76, 4.71, 22.34], [8.22, 1.98, 22.74], [9.86, 8.67, 22.92], [8.64, 13.86, 23.16], [7.56, 5.94, 23.4], [6.35, 0.75, 23.64], [7.98, 9.9, 23.82], [10.44, 12.63, 24.23], [9.17, 3.96, 24.35], [6.47, 7.92, 24.92], [7.74, 15.1, 25.04], [10.68, 1.98, 25.44], [9.05, 11.14, 25.62], [10.19, 5.97, 25.96], [5.96, 13.84, 26.1], [7.11, 3.34, 26.23], [5.4, 9.81, 26.67], [8.36, 7.14, 27.1], [9.73, 15.82, 26.91], [7.05, 11.73, 27.57], [5.74, 4.71, 27.79], [8.29, 2.03, 27.87], [9.8, 8.63, 28.46], [8.61, 13.75, 28.28], [7.42, 5.97, 29.03], [6.31, 1.04, 28.79], [7.93, 9.89, 29.41], [10.44, 12.68, 29.48], [9.1, 3.94, 29.54], [7.63, 15.2, 29.91], [10.83, 2.22, 30.66], [9.67, 10.78, 30.8], [5.74, 14.21, 31.03], [9.55, 0.18, 31.47], [5.79, 9.67, 54.48], [10.18, 11.71, 53.82], [10.25, 7.9, 53.89], [0.43, 9.94, 54.61], [2.97, 7.91, 52.51], [1.48, 9.75, 52.61], [7.16, 9.69, 52.43], [3.01, 11.54, 52.3], [0.33, 9.66, 50.59], [4.42, 11.73, 50.48], [9.79, 11.76, 50.48], [5.76, 9.86, 50.36], [3.04, 11.86, 48.62], [1.7, 13.72, 48.51], [1.71, 9.76, 48.51], [3.04, 7.67, 48.41], [5.74, 9.65, 46.66], [9.8, 11.74, 46.55], [4.41, 11.75, 46.55], [0.34, 9.88, 46.44], [3.04, 7.9, 44.7], [1.7, 9.76, 44.59], [1.71, 13.72, 44.59], [3.04, 11.63, 44.48], [0.34, 9.65, 42.73], [4.4, 11.74, 42.63], [9.81, 11.75, 42.62], [5.74, 9.88, 42.52], [3.04, 11.86, 40.77], [1.7, 13.72, 40.66], [1.71, 9.76, 40.66], [3.04, 7.67, 40.55], [5.74, 9.65, 38.81], [9.8, 11.74, 38.7], [4.41, 11.75, 38.7], [0.34, 9.88, 38.59], [3.04, 7.89, 36.83], [1.64, 9.71, 36.65], [1.75, 13.73, 36.79], [3.0, 11.59, 36.63], [0.48, 9.55, 34.63], [4.28, 11.69, 34.72], [9.99, 11.6, 34.84], [5.71, 9.86, 34.67], [3.1, 11.67, 32.8], [1.88, 13.53, 33.06], [1.59, 9.59, 32.23], [3.08, 7.58, 32.54], [0.39, 5.71, 54.48], [4.78, 7.75, 53.82], [4.85, 3.94, 53.89], [5.84, 5.98, 54.61], [8.37, 3.95, 52.51], [6.88, 5.79, 52.61], [1.76, 5.73, 52.43], [8.41, 7.58, 52.3], [5.73, 5.7, 50.59], [9.82, 7.77, 50.48], [4.39, 7.8, 50.48], [0.36, 5.9, 50.36], [8.44, 7.9, 48.62], [7.1, 9.76, 48.51], [7.11, 5.8, 48.51], [8.44, 3.71, 48.41], [0.34, 5.69, 46.66], [4.4, 7.78, 46.55], [9.81, 7.78, 46.55], [5.74, 5.92, 46.44], [8.44, 3.93, 44.7], [7.1, 5.8, 44.59], [7.11, 9.76, 44.59], [8.44, 7.67, 44.48], [5.74, 5.69, 42.73], [9.8, 7.78, 42.63], [4.41, 7.78, 42.62], [0.34, 5.92, 42.52], [8.44, 7.9, 40.77], [7.1, 9.76, 40.66], [7.11, 5.8, 40.66], [8.44, 3.71, 40.55], [0.34, 5.69, 38.81], [4.4, 7.78, 38.7], [9.81, 7.78, 38.7], [5.74, 5.92, 38.59], [8.44, 3.97, 36.84], [7.07, 5.84, 36.7], [7.1, 9.72, 36.73], [8.49, 7.68, 36.57], [5.69, 5.74, 34.86], [9.7, 7.84, 34.57], [4.27, 7.81, 34.66], [0.31, 5.93, 34.64], [8.63, 7.89, 32.56], [7.45, 9.56, 33.32], [7.39, 5.95, 33.11], [8.41, 3.76, 32.66], [5.79, 1.75, 54.48], [10.18, 3.79, 53.82], [10.25, -0.02, 53.89], [0.43, 2.02, 54.61], [2.97, -0.02, 52.51], [1.48, 1.83, 52.61], [7.16, 1.77, 52.43], [3.01, 3.62, 52.3], [0.33, 1.74, 50.59], [4.42, 3.81, 50.48], [9.79, 3.84, 50.48], [5.76, 1.94, 50.36], [3.04, 3.93, 48.62], [1.7, 5.8, 48.51], [1.71, 1.84, 48.51], [3.04, 15.59, 48.41], [5.74, 1.73, 46.66], [9.8, 3.82, 46.55], [4.41, 3.82, 46.55], [0.34, 1.95, 46.44], [3.04, 15.82, 44.7], [1.7, 1.84, 44.59], [1.71, 5.8, 44.59], [3.04, 3.71, 44.48], [0.34, 1.73, 42.73], [4.4, 3.82, 42.63], [9.81, 3.82, 42.62], [5.74, 1.95, 42.52], [3.04, 3.93, 40.77], [1.7, 5.8, 40.66], [1.71, 1.84, 40.66], [3.04, 15.59, 40.55], [5.74, 1.73, 38.81], [9.8, 3.82, 38.7], [4.41, 3.82, 38.7], [0.34, 1.95, 38.59], [2.99, 0.02, 36.95], [1.72, 1.93, 36.75], [1.68, 5.81, 36.72], [3.07, 3.76, 36.58], [0.36, 1.79, 34.91], [4.29, 3.91, 34.6], [9.78, 3.82, 34.75], [5.68, 2.06, 34.7], [3.19, 3.95, 32.58], [2.06, 5.72, 33.27], [1.61, 2.08, 32.76], [2.84, 15.67, 33.19], [0.39, 13.64, 54.48], [4.78, 15.68, 53.82], [4.85, 11.87, 53.89], [5.84, 13.9, 54.61], [8.37, 11.87, 52.51], [6.88, 13.71, 52.61], [1.76, 13.65, 52.43], [8.41, 15.5, 52.3], [5.73, 13.62, 50.59], [9.82, 15.69, 50.48], [4.39, 15.72, 50.48], [0.36, 13.83, 50.36], [8.44, 15.82, 48.62], [7.1, 1.84, 48.51], [7.11, 13.72, 48.51], [8.44, 11.63, 48.41], [0.34, 13.61, 46.66], [4.4, 15.7, 46.55], [9.81, 15.71, 46.55], [5.74, 13.84, 46.44], [8.44, 11.86, 44.7], [7.1, 13.72, 44.59], [7.11, 1.84, 44.59], [8.44, 15.59, 44.48], [5.74, 13.61, 42.73], [9.8, 15.7, 42.63], [4.41, 15.71, 42.62], [0.34, 13.84, 42.52], [8.44, 15.82, 40.77], [7.1, 1.84, 40.66], [7.11, 13.72, 40.66], [8.44, 11.63, 40.55], [0.34, 13.61, 38.81], [4.4, 15.7, 38.7], [9.81, 15.71, 38.7], [5.74, 13.84, 38.59], [8.48, 11.81, 36.81], [7.15, 13.68, 36.78], [7.11, 1.88, 36.73], [8.42, 15.59, 36.7], [5.64, 13.53, 35.05], [9.9, 15.73, 34.92], [4.5, 15.76, 35.01], [0.35, 13.79, 34.76], [8.2, 0.04, 33.4], [6.94, 1.89, 32.72], [7.15, 13.68, 33.11], [8.45, 11.53, 32.78]], "largest_force_eV_per_A": 0.041}, "notes_on_the_results": {"warnings": ["MgAs₄'s bare levels, and so the dipole, are those of its partly filled plane, and may be far from a real surface's. So may the line-up, where the crystals hardly bond.", "The joined cell has rearranged, moving an atom of Mg in MgAs₄ by 1.2 Å, and another search could end elsewhere."]}, "run_times": ["structure search with the learned potential PET-MAD and D3 (372 atoms): 1,283 s on 16 vCPUs (AMD EPYC).", "r²SCAN+rVV10 potentials and edges of a bulk crystal in our DFT code, 2 runs (8 to 20 atoms): 5 to 9 s each on 16 vCPUs (AMD EPYC).", "HSE06 band edges of a bulk crystal in our DFT code, 2 runs (8 to 20 atoms): 9 to 27 s each on 16 vCPUs (AMD EPYC).", "r²SCAN+rVV10 relaxation of a slab in our DFT code, 3 runs (372 atoms): 3,144 to 4,169 s each on 60 vCPUs (Intel Xeon).", "r²SCAN+rVV10 single point of a slab in our DFT code, 2 runs (372 atoms): 572 to 851 s each on 60 vCPUs (Intel Xeon).", "r²SCAN+rVV10 relaxation of a slab in our DFT code, 3 runs (180 to 192 atoms): 281 to 1,590 s each on 16 vCPUs (AMD EPYC, Intel Xeon).", "r²SCAN+rVV10 single point of a slab in our DFT code, 3 runs (180 to 192 atoms): 175 to 383 s each on 16 vCPUs (AMD EPYC, Intel Xeon)."]}